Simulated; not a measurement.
{"series": "The (111) films of Cu (fcc), with O on the upper face", "what_changes": "the thickness", "about": "These values are gathered from the members' own records, and the series may have further members that aren't given here. A pair of members is compared in the methods that have both. The methods disagree on it if two put it in opposite orders, each by more than any stated margin, and it's otherwise too close to tell if one is within that margin. Signs are counted likewise. A percentage is null where the mean size is within the margin. Agreement between methods doesn't show that they're right.", "quantities": [{"quantity": "the ballistic conductance per area along [10-1], in 1/(fΩ m²)", "methods_and_checks": ["Plane-wave DFT in VASP, for perfect, free-standing cuts through the crystal, relaxed in r²SCAN, and scaled to each other method's lattice. The cover has one atom in every 2 repeats of the bare film, or 9.0 per nm². It's perfectly ordered, so it changes the bands but scatters nothing. Its atoms lie 2.5 Å apart, in rows that are 4.4 Å apart and run at 60° to [10-1] and 30° to [1-21]. Sizes are nominal. The ballistic conductance counts the open channels at 300 K, and isn't a resistivity. It hasn't been checked against measurements."], "members": [{"member": "0.62 nm, of Cu6O", "note": "It has moments in r²SCAN, unlike the bulk in these runs. r²SCAN tends to overestimate a metal's moments, so they may be too large or spurious. The methods differ by over half on the largest moment, which is part of their spread.", "r²SCAN": 0.653, "PBEsol": 0.772, "RPBE": 0.654}, {"member": "1.24 nm, of Cu12O", "note": "It has moments in r²SCAN, unlike the bulk in these runs. r²SCAN tends to overestimate a metal's moments, so they may be too large or spurious. The methods differ by over half on the largest moment, which is part of their spread.", "r²SCAN": 0.725, "PBEsol": 0.738, "RPBE": 0.723}, {"member": "1.86 nm, of Cu18O", "note": "It has moments in r²SCAN, unlike the bulk in these runs. r²SCAN tends to overestimate a metal's moments, so they may be too large or spurious. The methods differ by over half on the largest moment, which is part of their spread.", "r²SCAN": 0.818, "PBEsol": 0.84, "RPBE": 0.791}, {"member": "3.10 nm, of Cu30O", "note": "It has moments in r²SCAN, unlike the bulk in these runs. r²SCAN tends to overestimate a metal's moments, so they may be too large or spurious. The methods differ by over half on the largest moment, which is part of their spread.", "r²SCAN": 0.844, "PBEsol": 0.868, "RPBE": 0.833}], "agreement": {"margin": 0.04, "all methods": {"on_each_member's_sign": {"agree": 4, "disagree": 0}, "on_each_pair's_order": {"agree": 4, "disagree": 0, "too_close_to_tell": 2}}, "PBEsol against r²SCAN": {"on_each_member's_sign": {"agree": 4, "disagree": 0}, "on_each_pair's_order": {"agree": 4, "disagree": 0, "too_close_to_tell": 2}, "mean_difference": 0.0445, "mean_absolute_difference_as_percent_of_the_mean_size": 5.9, "mean_absolute_difference_in_changes_between_members_as_percent_of_their_mean_size": 48.0}, "RPBE against r²SCAN": {"on_each_member's_sign": {"agree": 4, "disagree": 0}, "on_each_pair's_order": {"agree": 5, "disagree": 0, "too_close_to_tell": 1}, "mean_difference": -0.00975, "mean_absolute_difference_as_percent_of_the_mean_size": 1.3, "mean_absolute_difference_in_changes_between_members_as_percent_of_their_mean_size": 14.0}}}, {"quantity": "the ballistic conductance per area along [1-21], in 1/(fΩ m²)", "methods_and_checks": ["Plane-wave DFT in VASP, for perfect, free-standing cuts through the crystal, relaxed in r²SCAN, and scaled to each other method's lattice. The cover has one atom in every 2 repeats of the bare film, or 9.0 per nm². It's perfectly ordered, so it changes the bands but scatters nothing. Its atoms lie 2.5 Å apart, in rows that are 4.4 Å apart and run at 60° to [10-1] and 30° to [1-21]. Sizes are nominal. The ballistic conductance counts the open channels at 300 K, and isn't a resistivity. It hasn't been checked against measurements."], "members": [{"member": "0.62 nm, of Cu6O", "note": "It has moments in r²SCAN, unlike the bulk in these runs. r²SCAN tends to overestimate a metal's moments, so they may be too large or spurious. The methods differ by over half on the largest moment, which is part of their spread.", "r²SCAN": 0.778, "PBEsol": 0.942, "RPBE": 0.807}, {"member": "1.24 nm, of Cu12O", "note": "It has moments in r²SCAN, unlike the bulk in these runs. r²SCAN tends to overestimate a metal's moments, so they may be too large or spurious. The methods differ by over half on the largest moment, which is part of their spread.", "r²SCAN": 0.835, "PBEsol": 0.841, "RPBE": 0.809}, {"member": "1.86 nm, of Cu18O", "note": "It has moments in r²SCAN, unlike the bulk in these runs. r²SCAN tends to overestimate a metal's moments, so they may be too large or spurious. The methods differ by over half on the largest moment, which is part of their spread.", "r²SCAN": 0.902, "PBEsol": 0.901, "RPBE": 0.863}, {"member": "3.10 nm, of Cu30O", "note": "It has moments in r²SCAN, unlike the bulk in these runs. r²SCAN tends to overestimate a metal's moments, so they may be too large or spurious. The methods differ by over half on the largest moment, which is part of their spread.", "r²SCAN": 0.934, "PBEsol": 0.933, "RPBE": 0.893}], "agreement": {"margin": 0.03, "all methods": {"on_each_member's_sign": {"agree": 4, "disagree": 0}, "on_each_pair's_order": {"agree": 2, "disagree": 2, "too_close_to_tell": 2}}, "PBEsol against r²SCAN": {"on_each_member's_sign": {"agree": 4, "disagree": 0}, "on_each_pair's_order": {"agree": 3, "disagree": 2, "too_close_to_tell": 1}, "mean_difference": 0.042, "mean_absolute_difference_as_percent_of_the_mean_size": 5.0, "mean_absolute_difference_in_changes_between_members_as_percent_of_their_mean_size": 93.8}, "RPBE against r²SCAN": {"on_each_member's_sign": {"agree": 4, "disagree": 0}, "on_each_pair's_order": {"agree": 4, "disagree": 0, "too_close_to_tell": 2}, "mean_difference": -0.0192, "mean_absolute_difference_as_percent_of_the_mean_size": 3.9, "mean_absolute_difference_in_changes_between_members_as_percent_of_their_mean_size": 41.7}}}, {"quantity": "the adsorption energy over half a molecule, in eV", "methods_and_checks": ["Plane-wave DFT in VASP, for perfect, free-standing cuts through the crystal, relaxed in r²SCAN, and scaled to each other method's lattice. The cover has one atom in every 2 repeats of the bare film, or 9.0 per nm². It's perfectly ordered, so it changes the bands but scatters nothing. Its atoms lie 2.5 Å apart, in rows that are 4.4 Å apart and run at 60° to [10-1] and 30° to [1-21]. Sizes are nominal. The ballistic conductance counts the open channels at 300 K, and isn't a resistivity. It hasn't been checked against measurements."], "members": [{"member": "0.62 nm, of Cu6O", "note": "It has moments in r²SCAN, unlike the bulk in these runs. r²SCAN tends to overestimate a metal's moments, so they may be too large or spurious. The methods differ by over half on the largest moment, which is part of their spread.", "r²SCAN": -1.12, "PBEsol": -1.09, "RPBE": -0.7}, {"member": "1.24 nm, of Cu12O", "note": "It has moments in r²SCAN, unlike the bulk in these runs. r²SCAN tends to overestimate a metal's moments, so they may be too large or spurious. The methods differ by over half on the largest moment, which is part of their spread.", "r²SCAN": -1.14, "PBEsol": -1.14, "RPBE": -0.75}, {"member": "1.86 nm, of Cu18O", "note": "It has moments in r²SCAN, unlike the bulk in these runs. r²SCAN tends to overestimate a metal's moments, so they may be too large or spurious. The methods differ by over half on the largest moment, which is part of their spread.", "r²SCAN": -1.14, "PBEsol": -1.13, "RPBE": -0.74}, {"member": "3.10 nm, of Cu30O", "note": "It has moments in r²SCAN, unlike the bulk in these runs. r²SCAN tends to overestimate a metal's moments, so they may be too large or spurious. The methods differ by over half on the largest moment, which is part of their spread.", "r²SCAN": -1.16, "PBEsol": -1.14, "RPBE": -0.75}], "agreement": {"margin": 0.03, "all methods": {"on_each_member's_sign": {"agree": 4, "disagree": 0}, "on_each_pair's_order": {"agree": 1, "disagree": 0, "too_close_to_tell": 5}}, "PBEsol against r²SCAN": {"on_each_member's_sign": {"agree": 4, "disagree": 0}, "on_each_pair's_order": {"agree": 1, "disagree": 0, "too_close_to_tell": 5}, "mean_difference": 0.015, "mean_absolute_difference_as_percent_of_the_mean_size": 1.3, "mean_absolute_difference_in_changes_between_members_as_percent_of_their_mean_size": null}, "RPBE against r²SCAN": {"on_each_member's_sign": {"agree": 4, "disagree": 0}, "on_each_pair's_order": {"agree": 1, "disagree": 0, "too_close_to_tell": 5}, "mean_difference": 0.405, "mean_absolute_difference_as_percent_of_the_mean_size": 35.5, "mean_absolute_difference_in_changes_between_members_as_percent_of_their_mean_size": null}}}]}